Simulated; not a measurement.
{"formula": "Sr7Ru6O21", "space_group": "R3", "property": "phonon spectrum", "method": {"name": "harmonic phonons by finite displacements in r²SCAN", "program": "Our DFT code for the forces and phonopy 4.13 for the interpolation, with our own scripts for the force constants and sums", "known_error": "In our tests of r²SCAN, 11 of 136 crystals with a measured structure had an imaginary mode, and in 7 crystals whose lowest mode was at 20i to 73i cm⁻¹, VASP's lay within 9 cm⁻¹ of it."}, "notes": ["The electrons are smeared by 0.15 eV, which weakens any anomaly that comes from the Fermi surface.", "The zone's boundary is listed only where a wave doubles the cell.", "The forces are those of its calculated ferrimagnetic order at 0 K.", "r²SCAN can invent an imaginary mode in a magnetic metal: in our test it gave a stable ferromagnet (hcp Co) a large one, in two programs.", "The k-points can move a metal's low modes far: in our tests a denser mesh raised one by half in one metal, and made a large imaginary one real in another.", "The spectrum is that of this magnetic state, and weak moments that the real metal lacks could hide an instability.", "A negative frequency is an imaginary one.", "Wavevectors q are in the reciprocal axes of the conventional cell.", "The remaining notes are on the crystal's structure and ground state.", "Without a U, r²SCAN can turn an insulating oxide or halide with moments into a metal.", "r²SCAN can give a metal moments that are too large, or that the real one lacks, and can choose the wrong order."], "caution": "Some of these results are doubtful; see the notes after them.", "structure": {"cell": {"a": 5.566, "c": 47.293}, "sites": [["Sr", "3a", 0, 0, 0], ["Sr", "3a", 0, 0, 0.0852], ["Sr", "3a", 0, 0, 0.2323], ["Sr", "3a", 0, 0, 0.468], ["Sr", "3a", 0, 0, 0.6156], ["Sr", "3a", 0, 0, 0.7021], ["Sr", "3a", 0, 0, 0.8503], ["Ru", "3a", 0, 0, 0.1601], ["Ru", "3a", 0, 0, 0.3055], ["Ru", "3a", 0, 0, 0.3956], ["Ru", "3a", 0, 0, 0.5405], ["Ru", "3a", 0, 0, 0.7788], ["Ru", "3a", 0, 0, 0.9222], ["O", "9b", 0.0034, 0.5333, 0.991], ["O", "9b", 0.004, 0.4616, 0.6107], ["O", "9b", 0.0035, 0.5483, 0.4705], ["O", "9b", 0.1215, 0.3348, 0.1841], ["O", "9b", 0.1241, 0.7883, 0.5641], ["O", "9b", 0.128, 0.3361, 0.4234], ["O", "9b", 0.1371, 0.8003, 0.0431]], "relaxed_in": "r²SCAN", "starting_structure": "a guess, made by putting other elements into another crystal's structure, and relaxing or resizing it with learned potentials"}, "values": {"has_imaginary_modes": null, "highest_frequency_cm-1": 784, "optical_frequencies_at_gamma_cm-1": [-4, -4, 63, 63, 72, 72, 93, 96, 96, 96, 108, 108, 114, 121, 121, 123, 124, 130, 133, 136, 136, 137, 138, 142, 142, 158, 160, 160, 163, 163, 169, 169, 174, 174, 178, 183, 183, 212, 232, 242, 249, 249, 261, 261, 265, 276, 276, 277, 289, 289, 293, 293, 295, 303, 303, 309, 315, 325, 325, 335, 337, 337, 348, 348, 357, 359, 359, 366, 373, 377, 377, 382, 387, 387, 392, 394, 394, 420, 558, 558, 576, 576, 579, 606, 606, 615, 615, 645, 645, 646, 662, 662, 678, 679, 679, 719, 734, 759, 784], "frequencies_at_zone_boundary_cm-1": {"q = (0, 1/2, 1)": [-12, 60, 65, 76, 80, 85, 92, 95, 98, 103, 104, 104, 106, 109, 114, 117, 120, 121, 124, 124, 127, 143, 146, 148, 153, 155, 159, 161, 164, 168, 172, 174, 180, 182, 187, 192, 206, 211, 215, 220, 223, 230, 233, 235, 238, 242, 245, 256, 267, 269, 272, 277, 281, 286, 296, 300, 307, 312, 315, 318, 320, 323, 326, 331, 340, 346, 349, 350, 355, 360, 367, 370, 381, 386, 392, 396, 411, 413, 418, 422, 429, 531, 545, 548, 565, 570, 576, 606, 609, 614, 620, 621, 632, 642, 666, 681, 685, 718, 726, 741, 759, 761], "q = (0, 0, 3/2)": [-11, -11, 31, 31, 48, 48, 53, 62, 84, 84, 95, 95, 100, 100, 105, 116, 123, 124, 124, 129, 131, 134, 135, 135, 138, 143, 143, 143, 146, 159, 159, 164, 164, 170, 170, 174, 174, 182, 182, 189, 208, 226, 243, 249, 249, 261, 261, 268, 276, 276, 277, 289, 289, 293, 293, 293, 302, 302, 311, 322, 327, 327, 336, 336, 337, 347, 347, 350, 358, 361, 361, 374, 374, 378, 385, 389, 389, 392, 393, 393, 420, 557, 557, 577, 577, 592, 606, 606, 616, 616, 620, 645, 645, 662, 662, 679, 679, 697, 715, 735, 759, 784], "q = (1/2, 0, 1/2)": [28, 35, 74, 78, 81, 86, 92, 94, 99, 100, 104, 104, 106, 108, 115, 119, 119, 122, 123, 124, 126, 140, 146, 149, 155, 156, 158, 161, 162, 169, 170, 173, 181, 182, 189, 191, 206, 212, 213, 222, 224, 228, 229, 237, 241, 244, 246, 259, 261, 270, 272, 274, 280, 289, 296, 302, 310, 312, 315, 316, 319, 322, 325, 337, 339, 346, 348, 350, 353, 360, 368, 370, 381, 386, 393, 396, 411, 415, 418, 419, 430, 532, 545, 546, 565, 569, 580, 608, 610, 614, 619, 621, 636, 639, 666, 681, 686, 718, 726, 741, 759, 761]}, "dispersion_cm-1": {"(ζ, 0, 0)": {"ζ = 0": [-4, -4, 0, 0, 0, 63, 63, 72, 72, 93, 96, 96, 96, 108, 108, 114, 121, 121, 123, 124, 130, 133, 136, 136, "…", 679, 679, 719, 734, 759, 784], "ζ = 3/4*": [27, 57, 60, 69, 74, 78, 82, 89, 92, 100, 104, 106, 107, 110, 115, "…", 698, 717, 733, 758, 782], "ζ = 3/2": [-12, 60, 65, 76, 80, 85, 92, 95, 98, 103, 104, 104, 106, 109, 114, "…", 718, 726, 741, 759, 761]}, "(ζ, ζ, 0)": {"ζ = 0": [-4, -4, 0, 0, 0, 63, 63, 72, 72, 93, 96, 96, 96, 108, 108, 114, 121, 121, 123, 124, 130, 133, 136, 136, "…", 679, 679, 719, 734, 759, 784], "ζ = 1/3*": [65, 70, 74, 83, 88, 89, 97, 99, 100, 103, 104, 109, 110, 112, 112, "…", 719, 744, 746, 749, 759], "ζ = 1/2": [-12, 60, 65, 76, 80, 85, 92, 95, 98, 103, 104, 104, 106, 109, 114, "…", 718, 726, 741, 759, 761]}, "(0, 0, ζ)": {"ζ = 0": [-4, -4, 0, 0, 0, 63, 63, 72, 72, 93, 96, 96, 96, 108, 108, 114, 121, 121, 123, 124, 130, 133, 136, 136, "…", 679, 679, 719, 734, 759, 784], "ζ = 3/4*": [-11, -10, 17, 24, 30, 54, 56, 75, 80, 84, 92, 97, 103, 103, 106, "…", 688, 718, 734, 759, 784], "ζ = 5/4*": [-11, -11, 27, 32, 47, 48, 50, 67, 81, 86, 93, 96, 100, 101, 105, "…", 696, 715, 735, 759, 784], "ζ = 3/2": [-11, -11, 31, 31, 48, 48, 53, 62, 84, 84, 95, 95, 100, 100, 105, 116, 123, 124, 124, 129, 131, 134, "…", 697, 715, 735, 759, 784]}}, "density_of_states": {"bin_width_cm-1": 40, "percent_of_modes": [1, 4, 12, 10, 9, 6, 8, 9, 10, 7, 4, 0, 0, 3, 4, 5, 3, 2, 3, 1], "percent_imaginary": "<0.1"}, "mean_frequency_cm-1": null, "zero_point_energy_meV_per_atom": null, "vibrational_entropy_J_per_K_mol_atoms": null, "isochoric_heat_capacity_J_per_K_mol_atoms": null}, "ground_state": {"method": "r²SCAN", "program": "our DFT code", "energy_above_hull_meV_per_atom": 4, "magnetic_order": "ferrimagnetic"}, "notes_on_the_results": {"notes": ["The force constants are from frozen waves at 4 distinct wavevectors, on a superlattice that is at least 11 Å across. The softest waves were calculated again with more k-points. One more wave was calculated, where the interpolation was imaginary.", "It isn't settled whether any mode is imaginary. The lowest calculated mode is 12i cm⁻¹ at q = (0, 1/2, 1). That mode's stiffness is within the calculation's noise of zero. It has 62% of its kinetic energy on O and 36% on Sr. O moves furthest.", "The sums over the modes don't count as values, since they need every mode to be real, which is in doubt. With every imaginary mode taken as a real one of the same size, the sums over the zone give a mean frequency of 313 cm⁻¹, a zero-point energy of 58.2 meV per atom, and at 298 K an entropy of 22.9 and a heat capacity of 20.1 J/(K·mol of atoms). The lowest gap in the spectrum runs from 430 to 531 cm⁻¹.", "It's calculated as a metal, without LO–TO splitting, so if the real crystal has a gap, the top of each band of modes may be too low.", "The dispersion's lines are in the reciprocal axes of the conventional cell, and run from Γ up to the wave that doubles the primitive cell. A point with * is interpolated, which is least sure for the lowest branches, and can make a real mode imaginary. Here the interpolation may well make the lowest modes too soft. Only the lowest and the highest modes are listed, and … stands for the rest.", "The remaining notes are on the crystal's structure and ground state.", "The crystal's structure is within 0.1 Å of space group R32.", "The crystal's relaxation began in space group R-3 with 34 atoms in the primitive cell, and didn't keep that symmetry.", "The ground state leaves out spin–orbit coupling, which is strong on Ru, and can change or remove the moments, and with them the order and any gap."]}, "run_times": {"this_property": ["Our DFT code, r²SCAN single point, 581 runs (spin-polarised): from 55 s (34 atoms, 128 k-points) to 17 min (68 atoms, 196 k-points) on 16 vCPUs (AMD EPYC), summing to 53 h.", "phonopy, phonon spectrum and thermal properties from given force constants (34 atoms): 4 s on 4 vCPUs (AMD EPYC).", "phonopy, phonon density of states from given force constants (34 atoms): 3 s on 4 vCPUs (AMD EPYC).", "phonopy, phonon dispersion from given force constants (34 atoms): 1 s on 4 vCPUs (AMD EPYC).", "Together these used 844 vCPU-hours."]}}